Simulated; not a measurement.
{"material": "amorphous Si₇₀Sc₂₄Ti₆ oxynitride with 37% N", "family": "silicate, aluminate and oxynitride glasses", "design": {"Al": 0, "Mg": 0, "Sr": 0, "La": 0, "Y": 0, "Sc": 24, "Ta": 0, "Ti": 6, "nitrogen": 37}, "nominal_atomic_percent": {"Si": 27.06, "Sc": 9.28, "Ti": 2.32, "O": 38.64, "N": 22.7}, "method": "One small cell of this glass, which a learned potential quenched from the melt. r²SCAN in the DFT code relaxed the atoms without spin, in a cell whose volume the potential had set, and HSE06 was run on the result. A gap lies between a cell's highest filled and lowest empty levels at Γ, so tail and defect states count. The formation energy is from the elements' crystals and O₂ and N₂ molecules, with no correction. The quench is many orders of magnitude faster than any real melt's, and the glass has no hydrogen or pores, so a deposited film may be denser or lighter. This composition may crystallise, unmix or lose nitrogen when it is really melted.", "check_against_measurements": "None of these values has been checked against measurements.", "atoms_in_the_cell": {"N": 18, "O": 31, "Sc": 8, "Si": 21, "Ti": 2}, "shows_crystalline_order": false, "formation_energy_ev_per_atom": -2.354, "r2scan_gap_ev": 2.081, "hse06_gap_ev": 3.133, "relaxation": {"converged": true, "steps": 11, "energy_change_ev": -0.222, "largest_force_left_ev_per_angstrom": 0.037}, "structure_from_the_learned_potential": {"cubic_cell_side_angstrom": 10.016, "positions_angstrom": {"N": [[2.067, 8.131, 8.036], [0.677, 8.086, 0.591], [3.525, 7.774, 0.437], [4.554, 9.861, 2.37], [2.039, 3.405, 3.562], [4.896, 8.224, 5.321], [1.679, 5.841, 8.833], [4.513, 1.593, 4.397], [9.795, 6.367, 6.823], [3.123, 7.54, 3.329], [5.821, 7.397, 1.953], [7.349, 7.371, 6.485], [8.443, 5.222, 4.722], [4.782, 2.612, 1.701], [7.514, 6.113, 9.016], [5.506, 8.852, 8.019], [7.315, 5.002, 2.126], [9.373, 0.669, 9.872]], "O": [[5.264, 3.578, 5.908], [5.095, 6.332, 7.543], [0.75, 1.387, 5.086], [8.072, 3.02, 9.988], [7.121, 1.117, 8.363], [6.806, 0.936, 0.955], [0.68, 3.131, 8.978], [6.593, 0.318, 5.893], [7.122, 2.905, 3.783], [0.57, 3.956, 5.838], [0.135, 8.66, 4.665], [8.706, 7.415, 2.828], [4.361, 0.702, 9.88], [9.431, 3.544, 2.855], [8.205, 4.065, 7.149], [2.497, 9.411, 5.441], [3.04, 3.795, 9.989], [5.475, 3.496, 8.974], [2.441, 6.684, 5.785], [1.79, 0.822, 8.606], [1.055, 5.797, 3.206], [0.763, 4.626, 1.008], [4.998, 5.254, 0.739], [4.613, 1.189, 7.194], [1.54, 9.944, 3.049], [7.101, 9.287, 3.423], [1.516, 1.829, 1.073], [9.012, 8.387, 8.444], [4.832, 5.029, 3.332], [2.764, 2.743, 6.132], [7.944, 8.626, 0.759]], "Sc": [[8.657, 7.288, 4.914], [8.475, 4.803, 0.337], [5.509, 7.161, 9.483], [2.899, 5.498, 4.034], [2.766, 1.467, 2.465], [0.834, 7.871, 2.644], [3.372, 9.755, 8.442], [6.316, 4.551, 7.546]], "Si": [[8.379, 7.018, 7.824], [9.224, 4.793, 6.155], [1.483, 2.844, 5.145], [2.005, 7.485, 9.636], [0.827, 4.261, 2.631], [4.141, 8.202, 2.007], [5.209, 0.949, 1.178], [5.805, 5.675, 2.12], [6.071, 0.349, 7.438], [4.302, 2.271, 5.99], [0.838, 1.572, 9.635], [1.587, 4.329, 9.591], [1.473, 6.728, 7.316], [5.708, 7.671, 6.754], [9.354, 8.947, 9.937], [7.835, 1.456, 9.796], [8.056, 4.229, 3.441], [3.253, 8.026, 5.002], [4.607, 3.686, 0.279], [7.4, 8.204, 2.23], [1.152, 9.907, 4.631]], "Ti": [[5.36, 3.1, 3.604], [5.618, 9.845, 4.389]]}}, "structure_relaxed_by_dft": {"cubic_cell_side_angstrom": 10.016, "positions_angstrom": {"N": [[2.093, 8.171, 8.079], [0.7, 8.125, 0.622], [3.531, 7.688, 0.5], [4.509, 9.84, 2.349], [2.042, 3.383, 3.564], [4.925, 8.23, 5.333], [1.671, 5.877, 8.865], [4.603, 1.609, 4.384], [9.811, 6.342, 6.856], [3.122, 7.534, 3.381], [5.816, 7.384, 1.972], [7.362, 7.352, 6.508], [8.494, 5.208, 4.73], [4.77, 2.561, 1.643], [7.511, 6.068, 9.02], [5.516, 8.871, 8.026], [7.319, 5.019, 2.121], [9.339, 0.67, 9.863]], "O": [[5.253, 3.676, 5.885], [5.107, 6.355, 7.563], [0.77, 1.365, 5.116], [7.965, 2.986, 0.03], [7.149, 1.154, 8.294], [6.706, 0.82, 0.826], [0.565, 3.226, 9.083], [6.61, 0.255, 5.874], [7.122, 2.94, 3.795], [0.611, 3.935, 5.86], [0.19, 8.62, 4.727], [8.7, 7.434, 2.885], [4.184, 0.67, 9.848], [9.428, 3.584, 2.79], [8.223, 4.038, 7.147], [2.538, 9.431, 5.483], [3.037, 3.761, 9.922], [5.448, 3.474, 8.925], [2.488, 6.7, 5.842], [1.675, 0.968, 8.483], [1.09, 5.789, 3.292], [0.862, 4.708, 1.074], [5.011, 5.216, 0.723], [4.664, 1.24, 7.154], [1.547, 9.908, 3.084], [7.084, 9.322, 3.357], [1.511, 1.781, 1.029], [9.042, 8.35, 8.464], [4.815, 5.011, 3.316], [2.809, 2.722, 6.104], [7.964, 8.584, 0.763]], "Sc": [[8.682, 7.264, 4.969], [8.461, 4.767, 0.336], [5.441, 7.158, 9.451], [2.911, 5.495, 4.114], [2.735, 1.438, 2.42], [0.826, 7.865, 2.664], [3.248, 9.931, 8.267], [6.358, 4.564, 7.556]], "Si": [[8.379, 6.994, 7.848], [9.252, 4.764, 6.174], [1.508, 2.817, 5.147], [2.031, 7.507, 9.675], [0.853, 4.277, 2.664], [4.139, 8.174, 2.036], [5.118, 0.888, 1.102], [5.794, 5.665, 2.102], [6.088, 0.346, 7.428], [4.372, 2.329, 5.951], [0.766, 1.63, 9.608], [1.591, 4.371, 9.63], [1.47, 6.77, 7.361], [5.731, 7.691, 6.772], [9.359, 8.944, 9.943], [7.789, 1.429, 9.773], [8.072, 4.255, 3.434], [3.278, 8.034, 5.04], [4.607, 3.658, 0.246], [7.406, 8.184, 2.223], [1.172, 9.885, 4.666]], "Ti": [[5.38, 3.089, 3.512], [5.658, 9.852, 4.368]]}}, "run_times": ["a learned potential's quench at 7 K/ps in LAMMPS, 4 melts to a run, 4 runs (401 atoms): 4,217 to 4,307 s each on 4 vCPUs (AMD EPYC).", "a learned potential's quench of 6 small cells in LAMMPS (80 atoms): 240 s on 4 vCPUs (AMD EPYC).", "r²SCAN relaxation, 6 runs (80 to 83 atoms): 33 to 73 s each on 16 vCPUs (AMD EPYC, Intel Xeon).", "r²SCAN single point, 6 runs (80 to 83 atoms): 6 to 10 s each on 16 vCPUs (AMD EPYC, Intel Xeon).", "HSE06 single point, 6 runs (80 to 83 atoms): 14 to 51 s each on 16 vCPUs (AMD EPYC, Intel Xeon)."]}